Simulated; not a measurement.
{"material": "Cmcm TiSi₂(001) on I-42d AgAlSe₂(110)", "family": "metals on semiconductors and insulators", "design": {"substrate": "AgAlSe2", "film": "TiSi2 Cmcm", "fit": 1}, "method": "One abrupt interface between two stoichiometric slabs in vacuum, at 0 K, with the film strained to the substrate. Indices are on the axes of each space group's standard setting. Each crystal was relaxed beforehand in r²SCAN+rVV10 in VASP. The learned potential PET-MAD ranked its faces and endings, and with D3 chose the arrangement, and but for magnetic metals and some other magnets set the film's thinning and inner displacements and each slab's far face, which DFT holds as they are. r²SCAN+rVV10 in our DFT code (PAW, 480 eV, dipole correction) relaxed up to 6 Å on each side of the interface, and the same atoms of each slab alone, for up to three pairs of endings. The values are those of the pair with the highest work of separation less the cost of its two cuts, which is the potential's less what the bare slabs gain in DFT. Band edges are those of the unstrained bulk crystals in HSE06, plus any spin–orbit shift from r²SCAN in VASP, lined up by the atoms' potentials in each slab's middle, and followed to the interface along any field there.", "check_against_measurements": {"summary": "The barriers were compared with published measurements on 249 pairs, whatever face was measured and with a pair's two barriers related by its measured gap, and were 0.45 eV off for electrons and 0.53 for holes (root mean square), with the largest misses on wide gaps. Their differences between two substrates under one metal beat predicting none, though for electrons only narrowly without the gaps of over 5 eV, but those between two metals on one substrate didn't: they were 0.44 eV off against 0.38, though 70% of those measured at 0.2 eV or more had the right sign. The works were compared with those of 62 pairs, mostly from liquid drops on ceramics or glass and then raised by 28% (the median by which the solid metals' calculated surface energies exceed their liquids' measured surface tensions), and were 0.76 J/m² too high on average, most of all on nitrides, SiC and diamond, and their differences were worse than predicting none (1.04 against 0.54 J/m²). The dipole is unchecked. Where two metals' barriers were calculated to differ by 0.65 eV or more, the measured difference was typically a third of that, so a ranking of metals is the calculation's, and may not hold in real contacts. The 25 electron barriers that were calculated at 0.6 eV or less, with 1.5 eV or more for holes, were 0.5 eV too low on average. About a fifth of the library was added after this comparison: most of its magnets, ordered alloys and semimetals, every crystal of over 24 atoms, and those with Pr, Nd or a noble gas. Eleven electron barriers with those metals, seven of them Cr's, were then 0.77 eV off, or 0.43 without Cr on BN, which was 2.2 eV too low. Three more were stopped unfinished.", "properties": {"electron barrier": {"bar": "missed, with an error in a change of substrate of 0.63 eV, against a bar of 0.40 and 1.31 for predicting no change", "least_change_taken_as_resolved": "0.65 eV"}, "hole barrier": {"bar": "missed, with an error in a change of substrate of 0.80 eV, against a bar of 0.40 and 1.71 for predicting no change", "least_change_taken_as_resolved": "0.8 eV"}}, "failed": {"a barrier's change between two metals on one substrate": "an error of 0.44 eV, against a bar of 0.40 and 0.38 for predicting no change", "work of separation": "an error in a change of 1.04 J/m², against a bar of 0.45 and 0.54 for predicting no change"}}, "known_limit": "Against measurements of liquid metals on crystals with a gap, this method's works of separation did worse than predicting no change. They are those of ideal, clean faces, and can be many times the measured ones, above all on diamond, SiC and nitrides. Our DFT code often warns that a k-mesh, which is shifted off Γ, lacks the crystal's symmetry. For 107 bulk crystals with that warning, the HSE06 gaps were within 0.1 eV of VASP's. Its effect on the slabs is untested.", "warnings": ["Nothing tests how far the two crystals would react in time, or whether this interface could be grown. Other faces, endings or oxygen contents can give very different values."], "substrate": {"formula": "AgAlSe2", "space_group": "I-42d", "lattice_lengths_A": [5.976, 5.976, 10.875], "face": "(110)", "cells_in_the_ending": 1, "outer_planes_before_relaxing": "AgAlSe, Se at 0.3 Å, AgAlSe at 2.2 Å, Se at 2.4 Å", "on_the_relaxed_bare_face": "each element's outermost atom lies at a depth of 0.0 Å for Se, 1.1 Å for Ag and 1.2 Å for Al", "hse06_gap_eV": 2.31, "r2scan_rvv10_gap_without_spin_orbit_coupling_eV": 1.78, "spin_orbit_coupling_included": true, "bare_ionisation_energy_eV": 6.37, "bare_electron_affinity_eV": 4.05}, "film": {"formula": "TiSi2", "space_group": "Cmcm", "lattice_lengths_A": [3.522, 13.501, 3.563], "face": "(001)", "cells_in_the_ending": 1, "outer_planes_before_relaxing": "TiSi₂, TiSi₂ at 1.8 Å", "on_the_relaxed_bare_face": "each element's outermost atom lies at a depth of 0.0 Å for Si and 0.2 Å for Ti", "note": "The lattice lengths are the unstrained crystal's, and the bare levels the strained film's.", "bare_work_function_eV": 4.49}, "fit": "2 cells of TiSi₂(001) on 1 of AgAlSe₂(110), with [100] along [1-11], in 46.0 Å² and 78 atoms; the film is strained by −1.1% and −2.3% in the plane and +1.2% along its normal", "values": {"electron_barrier_eV": 0.45, "hole_barrier_eV": 1.86, "work_of_separation_J_per_m2": 0.88, "shortest_distance_across_A": 2.29, "interface_dipole_eV": -0.01}, "standard_errors": {}, "definitions": {"electron_barrier_eV": "The substrate's conduction edge less the Fermi level.", "hole_barrier_eV": "The Fermi level less the substrate's valence edge.", "work_of_separation_J_per_m2": "The energy to part the interface into two relaxed slabs, with the film still strained.", "shortest_distance_across_A": "The shortest distance between an atom of the substrate and one of the film.", "interface_dipole_eV": "How far joining raises the film's levels against the substrate's, from where a common vacuum level puts them."}, "search": ["the learned potential PET-MAD, with D3's dispersion, relaxed 32 placings, and has a work of separation of 1.20 J/m² for this one", "AgAlSe₂ ends, before relaxing and in one cell of its face, in AgAlSe, Se at 0.3 Å, AgAlSe at 2.2 Å, Se at 2.4 Å", "TiSi₂ ends, before relaxing and in one cell of its face, in TiSi₂, TiSi₂ at 1.8 Å"], "other_endings": [], "bonding": "shortest distance across 2.29 Å (Si–Se, the film's atom first); contacts within 1.17 times their covalent radii and 0.7 Å of both atoms' shortest: Si–Se 2.2 per nm² at 2.29 Å, Si–Ag 2.2 per nm² at 2.53 Å, Si–Al 2.2 per nm² at 2.58 Å, Ti–Se 6.5 per nm² at 2.64–3.18 Å, Ti–Al 2.2 per nm² at 2.69 Å, Ti–Ag 4.4 per nm² at 2.77–3.08 Å", "structure": {"cell_A": [[6.887, 0.0, 0.0], [-1.701, 6.673, 0.0], [0.0, 0.0, 44.8]], "symbols": "Se Ag Al Se Se Ag Al Se Se Ag Al Se Se Ag Al Se Se Ag Al Se Se Ag Al Se Se Ag Al Se Se Ag Al Se Se Ag Al Se Ti Si Si Ti Si Si Ti Si Si Ti Si Si Ti Si Si Ti Si Si Ti Si Si Ti Si Si Ti Si Si Ti Si Si Ti Si Si Ti Si Si Ti Si Si Ti Si Si", "substrate_atoms": 36, "positions_from_the_learned_potential_A": [[0.32, 2.67, 7.2], [6.6, 0.43, 8.31], [2.09, 3.53, 8.35], [2.6, 5.79, 7.87], [3.68, 2.46, 9.74], [-0.52, 3.2, 9.61], [3.42, 0.07, 9.86], [-0.51, 5.88, 10.08], [2.89, 5.98, 11.83], [2.58, 3.35, 11.99], [5.17, 6.67, 11.99], [0.11, 2.38, 12.1], [-0.72, 5.72, 13.94], [3.44, 0.0, 14.09], [-0.85, 3.34, 14.09], [3.76, 2.62, 14.24], [0.32, 2.62, 16.05], [0.0, 0.0, 16.2], [2.59, 3.34, 16.2], [2.72, 5.72, 16.36], [3.57, 2.38, 18.16], [-0.85, 3.34, 18.32], [3.44, -0.0, 18.32], [-0.53, 5.96, 18.47], [2.93, 5.94, 20.28], [2.76, 3.3, 20.51], [-0.01, 0.07, 20.38], [0.25, 2.44, 20.55], [-0.79, 5.8, 22.37], [1.77, 6.6, 22.5], [-0.72, 3.4, 22.5], [3.96, 2.51, 22.71], [0.55, 3.02, 24.51], [4.75, 5.77, 24.58], [3.1, 3.47, 24.73], [1.63, 6.18, 25.13], [-0.07, 5.07, 37.41], [-0.08, 0.4, 37.6], [1.65, 3.05, 37.47], [1.64, 1.12, 35.69], [1.66, 5.67, 35.68], [-0.07, 3.11, 35.73], [-0.07, 5.06, 33.88], [-0.08, 0.56, 33.9], [1.65, 3.08, 33.9], [1.64, 1.13, 32.13], [1.66, 5.65, 32.13], [-0.07, 3.12, 32.13], [-0.06, 5.05, 30.35], [-0.07, 0.53, 30.35], [1.63, 3.09, 30.35], [1.63, 1.13, 28.59], [1.6, 5.78, 28.48], [-0.1, 3.08, 28.53], [-0.06, 4.96, 26.71], [-0.06, 0.4, 26.7], [1.75, 3.07, 26.93], [3.38, 5.07, 37.41], [3.36, 0.4, 37.6], [5.09, 3.05, 37.47], [5.09, 1.12, 35.69], [5.1, 5.67, 35.68], [3.37, 3.11, 35.73], [3.38, 5.06, 33.88], [3.36, 0.56, 33.9], [5.09, 3.08, 33.9], [5.09, 1.13, 32.13], [5.1, 5.65, 32.13], [3.37, 3.12, 32.13], [3.36, 5.07, 30.36], [3.35, 0.54, 30.35], [5.11, 3.09, 30.38], [5.1, 1.12, 28.61], [5.13, 5.64, 28.56], [3.42, 3.18, 28.65], [3.33, 5.09, 26.86], [3.41, 1.22, 26.66], [5.01, 3.06, 26.79]], "relaxed_positions_A": [[0.32, 2.67, 7.2], [6.6, 0.43, 8.31], [2.09, 3.53, 8.35], [2.6, 5.79, 7.87], [3.68, 2.46, 9.74], [-0.52, 3.2, 9.61], [3.42, 0.07, 9.86], [-0.51, 5.88, 10.08], [2.89, 5.98, 11.83], [2.58, 3.35, 11.99], [5.17, 6.67, 11.99], [0.11, 2.38, 12.1], [-0.72, 5.72, 13.94], [3.44, 0.0, 14.09], [-0.85, 3.34, 14.09], [3.76, 2.62, 14.24], [0.32, 2.62, 16.05], [0.0, 0.0, 16.2], [2.59, 3.34, 16.2], [2.72, 5.72, 16.36], [3.57, 2.38, 18.16], [-0.85, 3.34, 18.32], [3.44, 0.0, 18.32], [-0.53, 5.96, 18.47], [2.93, 5.93, 20.26], [2.76, 3.29, 20.54], [-0.01, 0.06, 20.39], [0.24, 2.43, 20.52], [-0.79, 5.79, 22.37], [1.74, 6.65, 22.45], [-0.71, 3.38, 22.5], [3.96, 2.54, 22.74], [0.57, 2.9, 24.45], [4.77, 5.8, 24.63], [3.06, 3.44, 24.79], [1.66, 6.16, 25.11], [-0.06, 5.08, 37.51], [-0.08, 0.41, 37.7], [1.65, 3.06, 37.57], [1.65, 1.13, 35.79], [1.66, 5.68, 35.78], [-0.07, 3.12, 35.83], [-0.06, 5.07, 33.98], [-0.08, 0.57, 34.0], [1.65, 3.09, 34.0], [1.65, 1.15, 32.23], [1.66, 5.66, 32.23], [-0.07, 3.13, 32.23], [-0.06, 5.08, 30.41], [-0.07, 0.53, 30.43], [1.64, 3.11, 30.42], [1.63, 1.13, 28.64], [1.63, 5.8, 28.54], [-0.09, 3.1, 28.56], [-0.04, 5.0, 26.76], [-0.05, 0.43, 26.77], [1.73, 3.07, 26.97], [3.38, 5.08, 37.51], [3.36, 0.41, 37.7], [5.1, 3.06, 37.57], [5.09, 1.13, 35.79], [5.1, 5.68, 35.78], [3.37, 3.12, 35.83], [3.38, 5.07, 33.98], [3.37, 0.57, 34.0], [5.1, 3.09, 34.0], [5.09, 1.15, 32.23], [5.1, 5.66, 32.23], [3.38, 3.13, 32.23], [3.37, 5.09, 30.42], [3.36, 0.55, 30.43], [5.12, 3.09, 30.45], [5.11, 1.12, 28.65], [5.13, 5.64, 28.61], [3.41, 3.18, 28.68], [3.33, 5.09, 26.89], [3.39, 1.09, 26.74], [5.01, 3.04, 26.83]], "largest_force_eV_per_A": 0.034}, "run_times": ["structure search with the learned potential PET-MAD and D3 (78 atoms): 167 s on 16 vCPUs (AMD EPYC).", "r²SCAN+rVV10 potentials and edges of a bulk crystal in our DFT code (8 atoms): 6 s on 16 vCPUs (AMD EPYC).", "HSE06 band edges of a bulk crystal in our DFT code (8 atoms): 9 s on 16 vCPUs (AMD EPYC).", "r²SCAN+rVV10 relaxation of a slab in our DFT code, 3 runs (36 to 78 atoms): 68 to 513 s each on 16 vCPUs (Intel Xeon).", "r²SCAN+rVV10 single point of a slab in our DFT code, 3 runs (36 to 78 atoms): 29 to 399 s each on 16 vCPUs (Intel Xeon)."]}